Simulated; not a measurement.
{"formula": "Pt5Sb2", "space_group": "Cmcm", "property": "orbital make-up of the electronic states", "method": {"name": "r²SCAN, with Löwdin's projections of the states", "program": "our DFT code", "known_error": "In our tests on 61 crystals, our DFT code and VASP agreed within 0.05 eV on a centre and 1 point on a share nine times in ten, but another choice of orbitals often changes a share by 10 to 60% of itself, and typically moves a centre by 0.1 eV, or by 0.3 for an early metal's d and 0.7 for a metal's p."}, "notes": ["Our DFT code projects the states on free atoms' orbitals, made orthogonal by Löwdin's method, and our own script averages over energy, so counts and shares are approximate.", "A shell's centre is the mean energy of the middle 80% of its filled states, over all its element's atoms, and its marks are the means around their 10% and 90% points. Its count includes its share of the bonds, so a formally empty shell has one too.", "Energies are from the Fermi level, and states are counted down to −12 eV, or −17 for Sb 5s and Sb 5p. A shell may have gaps between its marks, so its centre is a mean and needn't be a level. Weight in a distant band can pull a mark far out, and the centre too.", "Densities of states are of both spins, and are converged to about 5%, except beside narrow peaks and in dips. Those at the Fermi level are averaged over about 0.1 eV, so beside a steep edge they take in its tail.", "The rest of the states lies in shells that aren't named, such as most elements' outer s, or in no orbital, as between the atoms. Most metals' empty p shells aren't projected on, so their neighbours' counts and shares take in part of that weight.", "These states are calculated without spin–orbit coupling, which would split Pt 5d and Sb 5p."], "structure": {"cell": {"a": 10.859, "b": 6.219, "c": 7.501}, "sites": [["Pt", "4c", 0, 0.1133, 0.25], ["Pt", "16h", 0.1274, 0.2097, 0.5657], ["Sb", "8g", 0.1663, 0.4205, 0.25]], "relaxed_in": "r²SCAN", "starting_structure": "a guess, made by putting other elements into another crystal's structure, and relaxing or resizing it with learned potentials"}, "values": {"filled_shells": {"Pt 5d": {"electrons_per_atom": 9.0, "centre_eV": -3.46, "lower_mark_eV": -5.9, "upper_mark_eV": -1.3}, "Sb 5s": {"electrons_per_atom": 1.7, "centre_eV": -10.23, "lower_mark_eV": -12.0, "upper_mark_eV": -3.1}, "Sb 5p": {"electrons_per_atom": 3.1, "centre_eV": -4.79, "lower_mark_eV": -7.3, "upper_mark_eV": -1.3}}, "states_at_the_fermi_level_per_eV_per_atom": 0.54, "mean_states_per_eV_per_atom_in_ranges_from_the_fermi_level": {"−1.5 to 0 eV": 0.68, "−0.3 to 0 eV": 0.57, "0 to 0.3 eV": 0.53, "0 to 1.5 eV": 0.42}, "shares_at_the_fermi_level_percent": {"Pt 5d": 66, "Sb 5p": 17, "Sb 5s": 6, "the rest": 11}, "states_at_the_fermi_level_per_eV_per_atom_of_its_element": {"Pt 5d": 0.5, "Sb 5s": 0.11, "Sb 5p": 0.33}}, "ground_state": {"method": "r²SCAN", "program": "our DFT code", "energy_above_hull_meV_per_atom": 0, "magnetic_order": "none"}, "notes_on_the_results": {"notes": ["Within 1.5 eV of the Fermi level the density of states, per eV and atom and averaged over about 0.1 eV, is highest (1.30) at the lower end of that range. Within 1.5 eV of the Fermi level it is lowest (0.34) at +1.05 eV."]}, "run_times": {"this_property": ["Our DFT code, r²SCAN single point with density of states (14 atoms, 245 k-points, 1,296-point k-mesh for the density of states): 38 s on 16 vCPUs (AMD EPYC)."]}}